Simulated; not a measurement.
{"formula": "TaSeAt", "space_group": "F-43m", "property": "relaxed structure and formation energy", "method": {"name": "r²SCAN+rVV10", "program": "our DFT code", "known_error": "On compounds with a large volume per atom in our tests, it missed measured formation enthalpies by 0.06 eV per atom and volumes by 1.7% on average."}, "notes": ["A learned potential took the relaxation's first steps, and DFT finished it. No distortion of lower symmetry was looked for, except any that an order of spins or orbitals brings, so the crystal may be unstable against one.", "The values with spin–orbit coupling rest on a further run, with no atom moved and the spins started along c. All the others leave it out. In our tests on six compounds, our DFT code and VASP differed by 0.01 eV per atom on average in the coupling's effect on the formation energy.", "The hull is built from a list of measured and predicted phases of these elements, in the same method. Most of those were relaxed by a learned potential and then loosely by DFT, which in a few left the potential's cell as it was.", "The states at the Fermi level are averaged over about 0.1 eV.", "Our list of phases has no other structure of this formula, so none was compared.", "Nearly all the compounds of At from which the hull is built are copies of like elements' compounds, so a missing competing phase is likelier than usual.", "Spin–orbit coupling, left out unless a result names it, is strong in At. In our r²SCAN tests it raised four astatides' formation energies by 0.2 eV per At atom, lowered KAtF₄'s by as much, and narrowed the astatides' gaps by up to 0.9 eV.", "Astatine has no stable isotope, so this crystal is radioactive.", "r²SCAN+rVV10 can give a metal moments that are too large, or that the real one lacks, and can choose the wrong order."], "caution": "Some of these results are doubtful; see the notes after them.", "values": {"formation_energy_eV_per_atom": -0.621, "energy_above_hull_meV_per_atom": 0, "band_gap_eV": 0.0, "states_at_fermi_level_per_eV_per_atom": 0.64, "unenhanced_sommerfeld_coefficient_mJ_per_K2_per_mol_of_atoms": 1.52, "density_g_per_cm3": 9.51, "volume_Å3_per_atom": 27.35, "magnetic_order": "antiferromagnetic", "kind_of_order_is_decided_in_this_method": false, "net_moment_μB_per_formula_unit": 0.0, "formation_energy_with_spin_orbit_eV_per_atom": -0.556, "band_gap_with_spin_orbit_eV": 0.0, "states_at_fermi_level_with_spin_orbit_per_eV_per_atom": 0.49, "dimensions_of_bonding": 3, "is_polar": false, "nearest_neighbours_Å": {"Ta–Se": 2.54, "Ta–At": 3.09}, "neighbours": {"Ta": "3 Se at 2.54 Å, 3 Ta at 2.95 Å and 3 At at 3.09 Å [TaSe₃At₃ octahedron, angles 77 to 106°]", "Se": "3 Ta at 2.54 Å", "At": "3 Ta at 3.09 Å"}, "lowest_mixture_of_other_formulas": [{"formula": "Ta7Se12", "space_group": "C2/m", "share_of_atoms": 0.528, "formation_energy_eV_per_atom": -0.915, "structure_is_by_analogy": true}, {"formula": "Ta3At7", "space_group": "Cmce", "share_of_atoms": 0.451, "formation_energy_eV_per_atom": -0.292, "structure_is_by_analogy": true}, {"formula": "TaAt5", "space_group": "Pnma", "share_of_atoms": 0.021, "formation_energy_eV_per_atom": -0.26, "structure_is_by_analogy": true}], "energy_above_that_mixture_meV_per_atom": -1}, "structure": {"cell": {"a": 10.95}, "sites": [["Ta", "16e", 0.0952, 0.0952, 0.0952], ["Se", "16e", 0.8687, 0.8687, 0.8687], ["At", "16e", 0.3744, 0.3744, 0.3744]], "relaxed_in": "r²SCAN+rVV10", "before_relaxation": {"source": "a guess, made by putting other elements into another crystal's structure, with its cell estimated from like compounds, by learned potentials and a fit to DFT's volumes", "space_group": "F-43m", "cell": {"a": 10.984}, "sites": [["Ta", "16e", 0.0961, 0.0961, 0.0961], ["Se", "16e", 0.868, 0.868, 0.868], ["At", "16e", 0.375, 0.375, 0.375]]}}, "notes_on_the_results": {"notes": ["Through its 3 Se, Ta shares edges with 3 Ta. That count leaves out At.", "The formation energy is relative to bcc Ta, trigonal Se and solid At₂ (a calculated form, as the solid has never been made).", "The relaxed crystal is itself among the listed phases, one built by analogy with a form of NbSeI.", "The magnetic order is undecided, since the lowest states are too close to rank with confidence.", "In its magnetic order, a distortion strains the crystal by up to 0.5% and shifts atoms by up to 0.04 Å, which is averaged out in the structure that is given."]}, "run_times": {"relaxation_and_ground_state": ["The learned potential PET-MAD, first guess at the structure, which DFT may not use (12 atoms): 7 s on 4 vCPUs (AMD EPYC).", "Our DFT code, r²SCAN+rVV10 single point, 4 runs (12 atoms): from 30 s (5×5×5 k-mesh, light settings) to 63 s (128 k-points, spin-polarised, light settings) on 4 vCPUs (Intel Xeon), summing to 3.6 min.", "Our DFT code, r²SCAN+rVV10 single point, 10 runs (spin-polarised): from 37 s (12 atoms, 5×5×5 k-mesh, light settings) to 7.2 min (24 atoms, 216 k-points) on 16 vCPUs (Intel Xeon), summing to 23 min.", "Our DFT code, r²SCAN+rVV10 relaxation, 2 runs (spin-polarised, 8 steps): 3.6 min (12 atoms, 5×5×5 k-mesh) and 9.5 min (24 atoms, 64 k-points) on 16 vCPUs (Intel Xeon).", "Our DFT code, r²SCAN+rVV10 single point with band energies (24 atoms, 216 k-points, bands at 61 k-points, spin-polarised): 9.8 min on 16 vCPUs (Intel Xeon).", "Our DFT code, r²SCAN+rVV10 single point with density of states (24 atoms, 32 k-points, 256-point k-mesh for the density of states, spin-polarised): 2.2 min on 16 vCPUs (Intel Xeon).", "Our DFT code, r²SCAN+rVV10+SOC single point with density of states (24 atoms, 32 k-points, 256-point k-mesh for the density of states): 20 min on 16 vCPUs (Intel Xeon).", "Together these used 18 vCPU-hours."]}}